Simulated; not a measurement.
{"reaction": "TaF5 + BCl3 → TaClF4 + BCl2F", "what": "Exchange of ligands in the gas: F on Ta changes places with Cl on the B of BCl3.", "about": "One reaction of two uncharged molecules in the gas. The first is a precursor for atomic layer or chemical vapour deposition, a fragment of one or the product of its earlier exchanges, and the other a co-reactant, etchant, by-product or radical that it may meet. Such reactions run where doses overlap, and are only analogues of those on a surface. The reaction was listed by rule, so the same pair may react faster in another way, and its molecules may never have been made. Each is taken as a monomer, though some, such as BH3 and many of Al's, dimerise. Formulas show which atoms are joined, and no multiple bonds.", "method": {"program": "PySCF 2.15.1, in Gaussian basis sets with density fitting. Elements beyond Kr have scalar-relativistic core potentials, and lighter ones no relativity.", "search": "The learned potential OrbMol-v2 searched each molecule's shapes, conformers and spins. It sought the path from random guesses with the bonds half made, and by drawing the free molecules together, and followed each saddle down on both sides. Isomers of one complex are taken to interconvert freely.", "structures": "The lowest few forms of each molecule and the lowest path's saddles were relaxed in ωB97X-D3(BJ), in def2-TZVP with def2-SVP on C and H. So were that path's intermediates, and the reactants' complex and the deepest one where the potential binds them by over 34 kJ/mol, in one whole spin. That functional also gave the harmonic vibrations (by finite differences), the dipoles, the Mayer bond orders and the Hirshfeld charges, whose free atoms are spherical, spin-restricted Hartree–Fock ones.", "energies": "Single points on those structures in def2-TZVPD, with no counterpoise correction. ωB97M-V is the main method, and each molecule has the spin that is lowest in it. Open shells are unrestricted, and so is a singlet saddle, pair's complex or molecule with a partly filled d shell, where ωB97X-D3(BJ) finds that lower. Those states were tested for stability only in that functional, from which the others start. The d⁰ molecules of Cr, Ru and Os were tested too, unless a doubt says otherwise, but are taken as open shells only where all four functionals prefer that by 8 kJ/mol or more, since exact exchange favours it. Other singlet molecules are restricted and untested. r²SCAN has no exact exchange, and usually puts barriers too low. Spin–orbit coupling is left out, but for the levels of free O, OH and halogen atoms, which are from separate first-order PBE0 runs in our DFT code.", "CCSD(T)": "On restricted Hartree–Fock orbitals with a frozen core, in def2-TZVPP, plus MP2's change on going to def2-QZVPP. It isn't extrapolated to a complete basis. Transition metals' outer s and p shells, and the d shells of Ga to Br and In to I, are correlated in these valence bases with no counterpoise correction, which overbinds their saddles and complexes (by up to 26 kJ/mol, or 39%, in a few tests in MP2).", "thermal_terms": "Ideal gases at 1 bar, of rigid rotors with unscaled harmonic vibrations, each in one conformer. The entropy of modes under about 100 cm⁻¹ is damped by Grimme's formula. All the methods share these terms.", "rates": "Transition-state theory from the free reactants over each saddle, with Eckart's tunnelling. That is in series with their meeting, as hard spheres 5 Å across, and with the products' parting, by detailed balance with such a meeting (or for a single product, with its falling apart at kT/h). They're forward rates, in the limit of high pressure, with any complex in a steady state. An error of 10 kJ/mol changes one eightfold at 300 °C. The shared entropies' error can be tenfold too, and isn't in the spread."}, "known_errors": ["Against measurements on small molecules, ωB97M-V missed three of our five marks. Its reaction enthalpies are off by 7 kJ/mol on average (8%) in 27 cases with no transition metal, which passed, and by 20 (24%) in 14 with one, which missed. Its 16 rates of abstraction are off threefold on average, which passed. Its 12 other rates are off twentyfold, and their changes between like cases by 106%, which missed. The worst are its only two of transition metals: Ti(NMe2)4 with NH3 is ten million times too slow, for no known reason, and Fe(CO)4 with H2, which changes spin, 20,000 times too fast. Its 20 activation energies are off by 7 kJ/mol (42%), which missed. In that order CCSD(T), which lacks that Ti case, is off by 6%, 16%, elevenfold, eightfold and 21%. Four more cases have no calculated rate. Nearly all the rates are of silanes and germanes, and none is of Mo, W, Ru, Rh or Ir, nor of an exchange between centres, a silylation, an addition to an oxo or a transfer of O.", "In 47 random cases with a rate, most of them small, a separate search from other random starts gave one over ten times higher in 1 (2%), by 300,000 times, and over ten times lower in 2.", "DFT refines only the potential's lowest saddle for a stage, unless that fails. "], "molecules": {"TaF5": {"spin": "singlet", "reacting_bonds": ["Ta–F 1.85 Å, order 1.07"], "charges_e": ["Ta +1.04"], "dipole_D": 0.01, "symmetry_number": 6}, "BCl3": {"spin": "singlet", "reacting_bonds": ["B–Cl 1.74 Å, order 1.33"], "charges_e": ["B +0.16"], "dipole_D": 0.0, "symmetry_number": 6}, "TaClF4": {"spin": "singlet", "reacting_bonds": ["Ta–Cl 2.27 Å, order 1.19"], "charges_e": ["Ta +0.93"], "dipole_D": 0.63, "symmetry_number": 2}, "BCl2F": {"spin": "singlet", "reacting_bonds": ["B–F 1.32 Å, order 1.27"], "charges_e": ["B +0.25"], "dipole_D": 0.28, "symmetry_number": 2}}, "reaction_enthalpy_at_298_K_kJ_mol": {"ωB97M-V": -29.3, "PW6B95-D3(BJ)": -33.1, "PBE0-D3(BJ)": -29.6, "r²SCAN-D4": -29.9, "CCSD(T)": -28.6, "range": "4.5 kJ/mol, 15% of their mean size", "signs": "agree"}, "of_which_zero_point_kJ_mol": 1.7, "reaction_entropy_at_298_K_J_mol_K": 16.7, "ωB97M-V_reaction_free_energy_at_1_bar_kJ_mol": {"100 °C": -35.5, "200 °C": -37.0, "300 °C": -38.5, "400 °C": -39.9}, "paths": [{"whole_spin": "singlet", "tries": 192, "path": "The lowest found. A lower one may exist.", "stages": [{"no_barrier": "On the potential the free reactants can fall together into an intermediate with both the old and the new bonds with no barrier. ωB97X-D3(BJ) single points at 19 places on that approach, from +0 to -49 kJ/mol over those molecules in their lowest spins, show none over 4 kJ/mol, though one between two of them wouldn't show, and that functional and basis tend to bind more than ωB97M-V does."}, {"saddle_between": "an intermediate with both the old and the new bonds and the products' complex, by descents in DFT", "imaginary_mode_cm-1": "105i", "enthalpy_over_the_free_reactants_at_298_K_kJ_mol": {"ωB97M-V": -32.6, "PW6B95-D3(BJ)": -27.9, "PBE0-D3(BJ)": -24.8, "r²SCAN-D4": -29.6, "CCSD(T)": -30.2, "range": "7.8 kJ/mol, 27% of their mean size", "signs": "agree"}, "of_which_zero_point_kJ_mol": 2.7, "entropy_at_298_K_J_mol_K": -169.5, "parting": ["Ta–F 2.19 Å, order 0.33", "B–Cl 2.17 Å, order 0.55"], "forming": ["Ta–Cl 2.45 Å, order 0.74", "B–F 1.45 Å, order 0.80"], "charge_on_the_first_reactants_atoms_e": 0.05, "structure_Å": "Ta 0.00 0.00 0.00; F 1.78 0.16 -0.45; F -0.40 1.11 -1.85; F -0.21 -1.49 -1.11; F -0.04 1.71 0.76; F 0.03 -0.93 1.58; Cl -2.29 2.99 -1.85; B -1.81 1.31 -2.07; Cl -2.42 0.28 -0.26; Cl -2.44 0.36 -3.40"}], "lowest_complexes_found": [{"what": "an intermediate with both the old and the new bonds", "enthalpy_over_the_free_reactants_at_298_K_kJ_mol": {"ωB97M-V": -29.7, "PW6B95-D3(BJ)": -24.4, "PBE0-D3(BJ)": -21.9, "r²SCAN-D4": -25.9, "range": "7.8 kJ/mol, 31% of their mean size", "signs": "agree"}, "entropy_at_298_K_J_mol_K": -157.8, "parting": ["Ta–F 2.16 Å, order 0.36", "B–Cl 2.08 Å, order 0.64"], "forming": ["Ta–Cl 2.48 Å, order 0.69", "B–F 1.47 Å, order 0.76"], "charge_on_the_first_reactants_atoms_e": 0.06}]}], "rates": {"°C": [100, 200, 300, 400], "log10_rate_constant_cm3_per_molecule_and_s": {"ωB97M-V": [-10.8, -11.6, -12.1, -12.4], "PW6B95-D3(BJ)": [-11.4, -12.1, -12.5, -12.8], "PBE0-D3(BJ)": [-11.9, -12.5, -12.8, -13.0], "r²SCAN-D4": [-11.2, -11.9, -12.4, -12.7], "CCSD(T)": [-11.1, -11.9, -12.3, -12.6], "range": [1.1, 0.9, 0.7, 0.6]}, "ωB97M-V_log10_chance_per_collision": [-1.2, -2.0, -2.6, -3.0], "ωB97M-V_limited_at_300_°C_by": "a saddle", "ωB97M-V_tunnelling_factor_at_the_highest_saddle": [1.0, 1.0, 1.0, 1.0]}, "doubts": ["Some of these results are doubtful; see the notes after them."], "notes_on_the_results": {"doubts": ["Its highest saddle lies below the free reactants in electronic energy, where transition-state theory overstates the rate."]}, "run_times": ["search over shapes, conformers and spins, with the learned potential OrbMol-v2, 4 runs (4 to 6 atoms): 11 to 25 s each on 4 vCPUs (AMD EPYC).", "ωB97X-D3(BJ) relaxations and vibrations, and single points in four functionals, in PySCF, 2 runs (6 atoms): 149 to 489 s each on 8 vCPUs (AMD EPYC).", "ωB97X-D3(BJ) relaxations and vibrations, and single points in four functionals, in PySCF, 2 runs (4 atoms): 60 to 66 s each on 4 vCPUs (AMD EPYC).", "search for a reaction's path, with the learned potential OrbMol-v2, 2 runs (10 atoms): 122 to 261 s each on 16 vCPUs (Intel Xeon).", "ωB97X-D3(BJ) single points along a path, in PySCF (10 atoms): 490 s on 16 vCPUs (Intel Xeon).", "ωB97X-D3(BJ) saddle search and vibrations, and single points in four functionals, in PySCF (10 atoms): 1,792 s on 16 vCPUs (AMD EPYC).", "ωB97X-D3(BJ) relaxation of a complex, its vibrations, and single points in four functionals, in PySCF (10 atoms): 882 s on 16 vCPUs (AMD EPYC).", "CCSD(T) in a triple-zeta basis, and MP2 in that and a quadruple-zeta one, in PySCF (10 atoms): 2,869 s on 32 vCPUs (AMD EPYC).", "CCSD(T) in a triple-zeta basis, and MP2 in that and a quadruple-zeta one, in PySCF, 2 runs (6 atoms): 630 to 641 s each on 8 vCPUs (AMD EPYC).", "CCSD(T) in a triple-zeta basis, and MP2 in that and a quadruple-zeta one, in PySCF, 2 runs (4 atoms): 59 to 63 s each on 4 vCPUs (AMD EPYC)."]}